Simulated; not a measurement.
{"property": "local vibrational modes of a defect", "host": "β-Si₃N₄", "formula": "Si3N4", "defect": "C on a site of Si paired with Hf on a site of Si", "symbol": "C_Si–Hf_Si", "charge": "0", "space_group_of_the_host": "P6_3/m", "series": ["Local modes of C on a site of Si paired with another defect, in β-Si₃N₄", "Local modes of C_Si–Hf_Si in β-Si₃N₄, by charge", "Local modes of C_Si–Hf_Si(0) across hosts"], "method": "Every value is calculated by DFT, and not measured, in the plane-wave PAW program VASP 6.6.1, and is in the meta-GGA r²SCAN unless it's under another method's name. The cell has 84 sites, on the lattice of r²SCAN in our DFT code, with one mean-value k-point, a cutoff of 500 eV and the PAW files C_GW_new, Hf_sv_GW, N_GW_new and Si. Each run began with a rough one in PBEsol. The form and spin that it starts from were the lowest at this charge in HSE06, in a search of many sites, shapes and spins in our DFT code, on an earlier build, in which this charge is stable for some Fermi levels. That leaves out states whose carrier spreads into the host's bands. Such a search misses a lower form in about 4% of cases. r²SCAN relaxed that start, and moved the light atom (C#1) by ±0.02 Å along three axes. The other force constants began as the perfect supercell's in r²SCAN, with guessed springs for new bonds. Those that a local mode needs were then calculated, by further moves along it, until at least 95% of it lay along calculated moves. That analysis is by our own code. To compare methods, the screened hybrid HSE06 and the GGAs PBEsol and RPBE were each set to relax the defect in that cell, and to move it there along the highest of those modes, up to three (only the highest of a degenerate set), allowing for a small change in their shape. All keep that one lattice. Each method's own would change its values. There is no dispersion term, spin–orbit coupling, temperature or zero-point expansion of the lattice.", "lab_check": "For modes of heavier atoms, r²SCAN passed a check against 45 measured lines in semiconductors, with none in an oxide. It found no mode for one. Its harmonic values of the rest were 2.0% off on average and 9% at worst, and its changes between defects in one host were 8% off, with the right sign in 269 of the 270 that were over 3%. HSE06 was about 2% off, and PBEsol and RPBE 3 to 4% too low. Over both H and heavier atoms, 45 isotope shifts were 4.6% off. Most of the measured lines were read in abstracts, reviews and tables, and no mode in a gap of the host's bands was among them.", "known_error": "In 95 defects in oxides, nitrides and other crystals with wide gaps, a cell of about twice this size changed local modes by 0.5% on average and 2.6% at most, but for one that relaxed otherwise. A 2×2×2 k-mesh changed those of about 120 defects by 0.2% on average and 3% at most. Harder PAW files at 950 eV changed 115 defects' modes by 0.5% on average and 7% at most. Moving every atom changed three defects' by at most 0.2%. A mode near a band's edge can count as local in one cell and not in another, and one can be missed if it's weakly localised, above all in a gap, or if it lies mostly on a displaced neighbour. Under 1,000 cm⁻¹ HSE06's values, which come from its forces, are now and then rough. ", "definitions": "A local mode here lies outside the perfect crystal's phonon bands (over 1% above their top, or in a gap and 2.5% clear of them), and has at least 30% of its kinetic energy on the light atoms and their neighbours. The defect's other atoms may have modes of their own, which are given apart, and only where they were calculated and lie over 2% above the bands. The point group is that of the atoms within about 3 Å of the defect, to 0.05 Å. Modes that it makes degenerate are given as one, at their mean, since the cell's shape and its k-points can split them, and can lower the point group too. Wavenumbers are harmonic unless they're called anharmonic, and are for each element's commonest isotope. Whether a mode shows in infrared absorption or Raman scattering isn't calculated. A light atom's force constants and own wavenumbers are with every other atom held, along its three principal axes, and aren't lines of a spectrum. Its quartiles are those of the wavenumbers among which its kinetic energy along that axis is shared once all atoms move. Inside the host's bands these are rough, since they rest mostly on the perfect crystal's force constants, and are no sharp lines. A small v is a vacancy.", "structure_in_r²SCAN": {"shape": "One C lies 0.64 Å from a 4-fold site of Si, with 3 N at 1.35 to 1.40 Å. One Hf lies 0.45 Å from a 4-fold site of Si, with 5 N at 1.99 to 2.39 Å. Those two atoms are 2.95 Å apart.", "point_group": "C1, but within 0.15 Å of Cs", "atoms_Å": {"C#1": "0.000 0.000 0.000", "N#2": "0.935 -0.969 -0.001", "N#3": "-0.391 0.532 1.236", "N#4": "-0.398 0.521 -1.241", "Hf#5": "0.368 -2.923 -0.015"}, "largest_force_left_eV/Å": 0.004}, "electrons_in_r²SCAN": {"net_spin_μB": 0, "least_gap_within_one_spin_at_the_k_point_eV": 3.12, "energies_of_other_net_spins_above_it_unrelaxed_eV": {"2 μB": 3.13}}, "top_of_the_host's_phonon_bands_in_r²SCAN": "1121 cm⁻¹, from the force constants of a perfect cell of 168 sites. Those lack the long-range field of the longest longitudinal optical waves, which may lie higher, or in a gap. Without that field a gap among the optical bands can also close, and a mode in it then isn't listed.", "local_modes": [{"r²SCAN_wavenumber_cm⁻¹": 1327, "degeneracy": 1, "lies": "18% above the host's phonon bands", "motion": "It mainly stretches N#2–C#1.", "shares_of_its_kinetic_energy": {"C#1": 0.59, "N#2": 0.32}, "moves_for_a_longest_of_1": {"C#1": "-0.63 0.77 0.01", "N#2": "0.51 -0.44 0.00", "N#3": "0.06 -0.13 0.00", "N#4": "0.05 -0.13 -0.01"}, "changes_of_bonds_with_those_moves": {"C#1–N#2": 1.67, "C#1–N#3": -0.54, "C#1–N#4": -0.52}, "direction_of_C#1's_move": "90° from the c axis", "isotopes_in_r²SCAN": [{"change": "¹³C in place of ¹²C at C#1", "wavenumber_cm⁻¹": 1297, "shift_cm⁻¹": -30.3}, {"change": "¹⁵N in place of ¹⁴N at N#2", "wavenumber_cm⁻¹": 1313, "shift_cm⁻¹": -13.5}], "by_method_cm⁻¹": {"r²SCAN": 1327, "HSE06": 1353, "PBEsol": 1328, "RPBE": 1316}, "methods'_range_as_%_of_their_mean": 2.8}, {"r²SCAN_wavenumber_cm⁻¹": 1181, "degeneracy": 1, "lies": "5% above the host's phonon bands, but so near them that the longest longitudinal optical waves, which the cell lacks, may reach it", "shares_of_its_kinetic_energy": {"C#1": 0.54, "N#3": 0.11, "N#4": 0.11}, "moves_for_a_longest_of_1": {"C#1": "-0.01 -0.01 -1.00", "N#2": "0.01 0.00 0.10", "N#3": "-0.08 0.10 0.40", "N#4": "0.08 -0.08 0.40"}, "changes_of_bonds_with_those_moves": {"C#1–N#3": 1.3, "C#1–N#4": -1.29}, "direction_of_C#1's_move": "1° from the c axis", "isotopes_in_r²SCAN": [{"change": "¹³C in place of ¹²C at C#1", "wavenumber_cm⁻¹": 1158, "shift_cm⁻¹": -23.8}], "by_method_cm⁻¹": {"r²SCAN": 1181, "HSE06": 1220, "PBEsol": 1197, "RPBE": 1183}, "methods'_range_as_%_of_their_mean": 3.2}], "light_atoms_in_r²SCAN": [{"atom": "C#1", "neighbours_Å": {"N#2": 1.347, "N#3": 1.401, "N#4": 1.403}, "principal_axes": [{"axis": "-0.63 0.78 0.01", "force_constant_eV/Å²": 54.9, "own_wavenumber_cm⁻¹": 1115, "quartiles_cm⁻¹": [720, 1330, 1330]}, {"axis": "-0.01 0.01 -1.00", "force_constant_eV/Å²": 43.9, "own_wavenumber_cm⁻¹": 997, "quartiles_cm⁻¹": [630, 1180, 1180]}, {"axis": "0.78 0.63 -0.01", "force_constant_eV/Å²": 17.3, "own_wavenumber_cm⁻¹": 626, "quartiles_cm⁻¹": [500, 610, 690]}]}], "bonds_by_method_Å": {"C#1–N#2": {"r²SCAN": 1.347, "HSE06": 1.347, "PBEsol": 1.35, "RPBE": 1.353}}, "host_crystal": {"primitive_cell_Å": ["0.0000 0.0000 -2.9061", "3.8027 -6.5865 0.0000", "-7.6055 0.0000 0.0000"], "supercell_matrices": {"84 sites": [[2, 1, 0], [2, -1, -1], [-2, 0, -1]]}}, "run_times": ["r²SCAN relaxation, force constants and local modes, in VASP, in the small cell (84 atoms): 1,915 s on 16 vCPUs (AMD EPYC).", "HSE06 relaxation and displacements, in VASP, in the small cell (84 atoms): 1,485 s on 16 vCPUs (AMD EPYC).", "PBEsol relaxation and displacements, in VASP, in the small cell (84 atoms): 373 s on 16 vCPUs (AMD EPYC).", "RPBE relaxation and displacements, in VASP, in the small cell (84 atoms): 211 s on 16 vCPUs (Intel Xeon).", "r²SCAN single point at another spin, in VASP, in the small cell (84 atoms): 161 s on 16 vCPUs (AMD EPYC)."]}